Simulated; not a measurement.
{"formula": "BaMnH9", "space_group": "P6_3/mmc", "property": "phonon spectrum", "method": {"name": "harmonic phonons by finite displacements in r²SCAN", "program": "The DFT code for the forces and phonopy 4.13 for the interpolation, with our own scripts for the force constants and sums", "known_error": "In our tests of r²SCAN on insulators without moments, the highest optical frequency at Γ, without any longitudinal shift, was typically 1.3% from the measured one (91 crystals) and the entropy at 298 K 1.2% (62), with nine in ten within about 6 and 4%, but one soft polar mode was 30% too low."}, "notes": ["The force constants are from frozen waves at 4 distinct wavevectors, on a superlattice that is at least 10 Å across.", "The LO–TO splitting is from Born charges and ε∞ found by perturbation theory with r²SCAN.", "The optical frequencies at Γ are without the shift of the longitudinal modes.", "The sums over the modes are given whether or not the crystal survives to each temperature, and leave out anharmonicity and thermal expansion.", "An instability between the calculated wavevectors could be missed, as could a weak one to a uniform strain.", "The Debye temperature is that of a Debye spectrum with the same mean frequency, and can lie far from the usual one, which rests on the sound waves.", "The dispersion's lines are in the reciprocal axes of the conventional cell, and run from Γ up to the wave that doubles the primitive cell. A point with * is interpolated, which is least sure for the lowest branches, and can make a real mode imaginary. At ζ = 0 the longitudinal modes have their shift for that direction.", "The remaining notes are on the crystal's structure and ground state.", "The gap in r²SCAN is typically 20 to 30% too narrow, by our tests."], "caution": "Some of these results are doubtful; see the notes after them.", "values": {"has_imaginary_modes": null, "highest_frequency_cm-1": 2093, "optical_frequencies_at_gamma_cm-1": [63, 63, 108, 108, 110, 110, 122, 134, 183, 214, 219, 222, 222, 227, 227, 291, 291, 294, 294, 730, 730, 735, 742, 747, 747, 757, 757, 763, 763, 814, 834, 853, 854, 886, 926, 985, 988, 1011, 1011, 1014, 1014, 1078, 1078, 1080, 1080, 1888, 1888, 1888, 1888, 1903, 1906, 1906, 1909, 1909, 1945, 1950, 1956, 2068, 2075, 2076, 2076, 2080, 2080], "highest_longitudinal_frequency_at_gamma_cm-1": 2091, "frequencies_at_zone_boundary_cm-1": {"M": [10, 64, 67, 71, 76, 99, 116, 119, 132, 136, 143, 164, 199, 207, 227, 229, 241, 252, 293, 295, 300, 300, 735, 738, 739, 750, 759, 760, 760, 761, 787, 801, 820, 826, 858, 859, 885, 893, 982, 983, 1004, 1004, 1017, 1018, 1080, 1080, 1081, 1082, 1892, 1892, 1892, 1900, 1902, 1902, 1904, 1910, 1915, 1916, 1946, 1949, 2074, 2075, 2076, 2080, 2080, 2093], "A": [44, 44, 44, 44, 84, 84, 109, 109, 109, 109, 205, 205, 216, 216, 224, 224, 224, 224, 293, 293, 293, 293, 738, 738, 738, 738, 738, 738, 760, 760, 760, 760, 834, 834, 854, 854, 923, 923, 986, 986, 1012, 1012, 1012, 1012, 1079, 1079, 1079, 1079, 1888, 1888, 1888, 1888, 1908, 1908, 1908, 1908, 1946, 1946, 1954, 1954, 2071, 2071, 2078, 2078, 2078, 2078], "L": [46, 46, 74, 74, 84, 84, 117, 117, 131, 131, 155, 155, 203, 203, 228, 228, 245, 245, 294, 294, 300, 300, 737, 737, 744, 744, 760, 760, 761, 761, 789, 789, 826, 826, 858, 858, 890, 890, 983, 983, 1004, 1004, 1018, 1018, 1080, 1080, 1082, 1082, 1892, 1892, 1895, 1895, 1903, 1903, 1906, 1906, 1917, 1917, 1948, 1948, 2074, 2074, 2078, 2078, 2086, 2086]}, "dispersion_cm-1": {"(ζ, 0, 0)": {"ζ = 0": [0, 0, 0, 63, 63, 108, 108, 110, 122, 134, 171, 183, 214, 219, 222, 227, 227, 237, 291, 291, 294, 294, 730, 735, 742, 747, 747, 757, 757, 763, 763, 794, 814, 834, 853, 854, 886, 926, 985, 988, 1011, 1012, 1014, 1014, 1078, 1078, 1080, 1080, 1888, 1889, 1889, 1903, 1906, 1906, 1908, 1909, 1909, 1945, 1950, 1956, 2068, 2075, 2075, 2080, 2080, 2091], "ζ = 1/4*": [23, 48, 63, 65, 67, 108, 111, 116, 125, 129, 161, 166, 206, 211, 227, 228, 234, 245, 292, 294, 295, 297, 734, 736, 739, 749, 758, 758, 761, 762, 769, 798, 816, 831, 856, 856, 885, 909, 983, 986, 1007, 1009, 1014, 1017, 1079, 1080, 1080, 1081, 1890, 1890, 1891, 1901, 1904, 1904, 1907, 1907, 1913, 1931, 1948, 1952, 2071, 2074, 2076, 2080, 2081, 2092], "ζ = 1/2": [10, 64, 67, 71, 76, 99, 116, 119, 132, 136, 143, 164, 199, 207, 227, 229, 241, 252, 293, 295, 300, 300, 735, 738, 739, 750, 759, 760, 760, 761, 787, 801, 820, 826, 858, 859, 885, 893, 982, 983, 1004, 1004, 1017, 1018, 1080, 1080, 1081, 1082, 1892, 1892, 1892, 1900, 1902, 1902, 1904, 1910, 1915, 1916, 1946, 1949, 2074, 2075, 2076, 2080, 2080, 2093]}, "(ζ, ζ, 0)": {"ζ = 0": [0, 0, 0, 63, 63, 108, 108, 110, 122, 134, 171, 183, 214, 219, 222, 227, 227, 237, 291, 291, 294, 294, 730, 735, 742, 747, 747, 757, 757, 763, 763, 794, 814, 834, 853, 854, 886, 926, 985, 988, 1011, 1012, 1014, 1014, 1078, 1078, 1080, 1080, 1888, 1889, 1889, 1903, 1906, 1906, 1908, 1909, 1909, 1945, 1950, 1956, 2068, 2075, 2075, 2080, 2080, 2091], "ζ = 1/3*": [66, 66, 67, 67, 72, 82, 131, 131, 132, 132, 139, 152, 200, 205, 230, 230, 246, 246, 295, 295, 300, 300, 736, 736, 751, 758, 760, 761, 761, 770, 781, 781, 823, 823, 859, 859, 887, 887, 983, 983, 1004, 1004, 1017, 1019, 1081, 1081, 1081, 1082, 1890, 1890, 1897, 1897, 1906, 1908, 1908, 1908, 1909, 1909, 1947, 1947, 2074, 2074, 2079, 2079, 2081, 2093], "ζ = 1/2": [10, 64, 67, 71, 76, 99, 116, 119, 132, 136, 143, 164, 199, 207, 227, 229, 241, 252, 293, 295, 300, 300, 735, 738, 739, 750, 759, 760, 760, 761, 787, 801, 820, 826, 858, 859, 885, 893, 982, 983, 1004, 1004, 1017, 1018, 1080, 1080, 1081, 1082, 1892, 1892, 1892, 1900, 1902, 1902, 1904, 1910, 1915, 1916, 1946, 1949, 2074, 2075, 2076, 2080, 2080, 2093]}, "(0, 0, ζ)": {"ζ = 0": [0, 0, 0, 63, 63, 108, 108, 110, 110, 134, 183, 214, 216, 219, 222, 222, 227, 227, 291, 291, 294, 294, 730, 730, 735, 742, 747, 747, 757, 757, 763, 763, 834, 834, 853, 854, 920, 926, 985, 988, 1011, 1011, 1014, 1014, 1078, 1078, 1080, 1080, 1888, 1888, 1889, 1889, 1906, 1906, 1909, 1909, 1945, 1948, 1950, 1956, 2068, 2075, 2075, 2075, 2080, 2080], "ζ = 1/4*": [24, 24, 43, 58, 58, 108, 108, 109, 109, 117, 192, 213, 215, 218, 223, 223, 226, 226, 292, 292, 294, 294, 732, 732, 736, 741, 744, 744, 758, 758, 763, 763, 834, 834, 853, 854, 921, 925, 985, 987, 1011, 1011, 1014, 1014, 1079, 1079, 1080, 1080, 1888, 1888, 1888, 1888, 1906, 1906, 1909, 1909, 1945, 1947, 1952, 1955, 2069, 2074, 2076, 2076, 2079, 2079], "ζ = 1/2": [44, 44, 44, 44, 84, 84, 109, 109, 109, 109, 205, 205, 216, 216, 224, 224, 224, 224, 293, 293, 293, 293, 738, 738, 738, 738, 738, 738, 760, 760, 760, 760, 834, 834, 854, 854, 923, 923, 986, 986, 1012, 1012, 1012, 1012, 1079, 1079, 1079, 1079, 1888, 1888, 1888, 1888, 1908, 1908, 1908, 1908, 1946, 1946, 1954, 1954, 2071, 2071, 2078, 2078, 2078, 2078]}}, "density_of_states": {"bin_width_cm-1": 200, "percent_of_modes": [18, 15, 0, 15, 12, 12, 0, 0, 0, 18, 9]}, "mean_frequency_cm-1": 942, "mean_frequency_by_element_cm-1": {"Ba": 77, "Mn": 291, "H": 1111}, "debye_temperature_of_the_mean_frequency_K": 1808, "widest_gap_cm-1": 806, "branch_groups": [{"branches": 18, "range_cm-1": [0, 252], "kinetic_energy_percent": {"H": 38, "Ba": 33, "Mn": 29}}, {"branches": 4, "range_cm-1": [291, 300], "kinetic_energy_percent": {"H": 100}}, {"branches": 10, "range_cm-1": [730, 801], "kinetic_energy_percent": {"H": 98}}, {"branches": 2, "range_cm-1": [814, 834], "kinetic_energy_percent": {"H": 97}}, {"branches": 2, "range_cm-1": [853, 859], "kinetic_energy_percent": {"H": 100}}, {"branches": 2, "range_cm-1": [884, 926], "kinetic_energy_percent": {"H": 98}}, {"branches": 2, "range_cm-1": [982, 988], "kinetic_energy_percent": {"H": 100}}, {"branches": 4, "range_cm-1": [1004, 1019], "kinetic_energy_percent": {"H": 100}}, {"branches": 4, "range_cm-1": [1078, 1082], "kinetic_energy_percent": {"H": 100}}, {"branches": 12, "range_cm-1": [1888, 1956], "kinetic_energy_percent": {"H": 98}}, {"branches": 6, "range_cm-1": [2068, 2093], "kinetic_energy_percent": {"H": 98}}], "zero_point_energy_meV_per_atom": 175.3, "vibrational_free_energy_meV_per_atom": {"50 K": 175, "100 K": 173, "200 K": 167, "298 K": 156, "600 K": 102, "1000 K": -9}, "vibrational_entropy_J_per_K_mol_atoms": {"50 K": 1.6, "100 K": 4.2, "200 K": 8.8, "298 K": 12.4, "600 K": 21.8, "1000 K": 31.2}, "isochoric_heat_capacity_J_per_K_mol_atoms": {"50 K": 2.6, "100 K": 5.2, "200 K": 8.0, "298 K": 10.5, "600 K": 16.4, "1000 K": 20.5}, "isochoric_specific_heat_at_298_K_J_per_g_K": 0.573, "mean_on_site_force_constant_N_per_m": {"Ba": 69, "Mn": 1012, "H": 98}, "rms_displacement_along_one_axis_at_298_K_Å": null, "rms_displacement_along_one_axis_at_0_K_Å": null, "rms_displacement_by_axis_at_298_K_Å": null}, "structure": {"cell": {"a": 5.026, "c": 9.345}, "sites": [["Ba", "2a", 0, 0, 0], ["Mn", "2c", "1/3", "2/3", 0.25], ["H", "6h", 0.1605, 0.321, 0.25], ["H", "12k", 0.4614, 0.9228, 0.1362]], "relaxed_in": "r²SCAN", "starting_structure": "a guess, made by putting other elements into another crystal's structure, and relaxing or resizing it with learned potentials"}, "ground_state": {"method": "r²SCAN", "program": "dft", "energy_above_hull_meV_per_atom": 25, "magnetic_order": "none"}, "notes_on_the_results": {"notes": ["The mode of 10 cm⁻¹ at M is within the calculation's noise of zero, and so might be imaginary.", "The zone's boundary is listed only where a wave doubles the cell. The softest mode there has 79% of its kinetic energy on Ba and 12% on Mn, and moves the atoms mostly perpendicular to c. H moves furthest.", "A mode at Γ or on the zone's boundary is too soft, beside the calculation's noise, to be sure of its frequency or that it's real, so the displacements are unsettled and may be far off, and the sums at 50 to 200 K are less sure than the rest."]}, "run_times": {"this_property": ["r²SCAN single point (22 atoms, 144 k-points): 14 s on 4 vCPUs (Intel Xeon).", "r²SCAN single point, 35 runs: from 9 s (22 atoms, 144 k-points) to 49 s (44 atoms, 72 k-points) on 16 vCPUs, summing to 11 min.", "r²SCAN DFPT permittivity and Born charges with their ground state (22 atoms, 75 k-points, further k-points of its own for the field's response): 11 s on 16 vCPUs (Intel Xeon).", "phonopy, phonon spectrum and thermal properties from given force constants (22 atoms): 11 s on 4 vCPUs (Intel Xeon).", "phonopy, phonon density of states from given force constants (22 atoms): 4 s on 4 vCPUs (Intel Xeon).", "phonopy, phonon dispersion from given force constants (22 atoms): 2 s on 4 vCPUs (Intel Xeon).", "Together these used 3.0 vCPU-hours."]}}